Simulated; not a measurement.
{"material": "amorphous Ge₁₉S₈₁", "family": "chalcogenide glasses", "design": {"Ge": 19, "As": 0, "Sb": 0, "Si": 0, "Ga": 0, "chalcogens": {"S": 100}}, "nominal_atomic_percent": {"Ge": 19, "S": 81.0}, "method": "One small cell of this glass, which a learned potential quenched from the melt. r²SCAN-D3 in the DFT code relaxed the atoms without spin, in a cell whose volume the potential had set, and HSE06 was run on the result. A gap lies between a cell's highest filled and lowest empty levels at Γ. The gap without tail states leaves about four orbitals per hundred atoms out of each band. The formation energy is from the elements' crystals, with no correction. The quench is many orders of magnitude faster than any real melt's, and the glass has no hydrogen or pores, so a deposited film may be denser or lighter. This composition may crystallise or unmix when it is really melted. In tests r²SCAN-D3 lowered the potential's resting cells by 20 to 75 meV/atom, so the potential's structures are approximate.", "check_against_measurements": "None of these values has been checked against measurements.", "atoms_in_the_cell": {"Ge": 15, "S": 64}, "shows_crystalline_order": false, "formation_energy_ev_per_atom": -0.133, "r2scan_gap_ev": 2.152, "r2scan_gap_without_tail_states_ev": 2.612, "hse06_gap_ev": 2.918, "hse06_gap_without_tail_states_ev": 3.392, "relaxation": {"converged": true, "steps": 19, "energy_change_ev": -2.361, "largest_force_left_ev_per_angstrom": 0.068}, "structure_from_the_learned_potential": {"cubic_cell_side_angstrom": 13.239, "positions_angstrom": {"Ge": [[11.603, 5.126, 5.605], [4.132, 4.824, 1.962], [10.99, 6.221, 13.155], [8.847, 8.234, 11.303], [7.777, 5.242, 12.325], [2.979, 7.968, 7.23], [1.715, 10.389, 9.351], [12.148, 12.157, 10.047], [3.816, 6.104, 4.602], [6.046, 12.68, 7.845], [12.66, 2.149, 4.821], [2.399, 10.912, 12.677], [1.081, 12.982, 3.444], [10.691, 8.225, 5.908], [10.637, 1.326, 10.691]], "S": [[7.825, 2.735, 10.06], [4.511, 1.18, 10.26], [7.101, 7.358, 12.366], [13.226, 2.721, 9.085], [0.046, 8.902, 9.624], [11.633, 8.065, 1.077], [0.858, 5.231, 1.237], [10.289, 7.069, 7.806], [7.779, 8.246, 4.447], [0.297, 4.171, 5.119], [3.277, 9.962, 10.881], [3.175, 12.25, 3.168], [0.167, 8.486, 0.093], [11.91, 5.78, 7.729], [11.675, 11.312, 6.224], [7.904, 10.59, 0.304], [12.892, 11.266, 3.169], [11.581, 9.99, 9.98], [9.274, 5.015, 0.732], [0.205, 10.523, 13.054], [3.751, 9.941, 0.957], [5.952, 3.956, 12.602], [0.942, 0.671, 5.456], [4.612, 6.893, 2.659], [8.618, 1.629, 11.604], [5.215, 7.726, 7.165], [2.768, 10.282, 2.707], [8.488, 4.651, 10.251], [11.638, 3.302, 10.275], [0.654, 1.302, 1.878], [6.836, 12.299, 4.708], [12.08, 1.949, 2.645], [2.051, 7.282, 5.317], [5.644, 11.331, 6.102], [11.175, 6.824, 4.25], [6.573, 9.959, 9.577], [2.389, 4.819, 8.322], [12.682, 4.693, 13.076], [12.551, 9.464, 6.166], [8.552, 8.361, 2.555], [8.12, 8.653, 9.196], [2.084, 6.763, 8.929], [11.287, 11.881, 4.302], [5.39, 5.912, 6.197], [10.82, 1.992, 6.109], [3.345, 4.035, 3.889], [11.89, 0.002, 11.989], [5.959, 3.649, 1.393], [8.738, 10.39, 2.148], [2.795, 10.173, 7.416], [9.881, 3.695, 5.4], [8.915, 9.534, 5.593], [2.61, 13.152, 12.643], [7.047, 1.304, 7.114], [7.442, 11.818, 9.366], [4.029, 13.111, 8.74], [10.637, 6.91, 11.071], [1.63, 3.68, 9.866], [2.636, 4.744, 0.293], [0.957, 12.482, 9.275], [4.567, 0.087, 11.977], [9.422, 10.234, 12.2], [6.653, 1.055, 5.098], [10.622, 0.051, 8.864]]}}, "structure_relaxed_by_dft": {"cubic_cell_side_angstrom": 13.239, "positions_angstrom": {"Ge": [[10.883, 4.999, 5.18], [4.056, 4.999, 2.061], [11.213, 6.476, 0.154], [8.95, 8.519, 11.431], [8.008, 5.541, 12.552], [3.069, 7.306, 7.643], [1.716, 10.104, 9.341], [12.252, 12.127, 9.787], [3.668, 5.51, 4.913], [6.231, 12.7, 7.876], [12.187, 2.114, 4.149], [2.498, 10.835, 12.675], [0.991, 12.975, 3.153], [10.142, 8.098, 5.98], [10.827, 1.391, 10.367]], "S": [[7.913, 3.069, 10.144], [4.763, 1.085, 10.404], [7.304, 7.665, 12.659], [0.119, 2.839, 8.87], [13.216, 8.857, 9.993], [12.005, 8.13, 1.5], [1.059, 5.654, 1.352], [9.939, 6.744, 7.754], [7.575, 9.178, 4.158], [12.738, 4.276, 4.209], [3.309, 9.802, 10.868], [3.131, 12.325, 3.343], [0.535, 8.476, 0.531], [11.59, 5.629, 7.206], [11.962, 10.922, 6.222], [7.977, 11.214, 0.092], [12.812, 11.218, 3.048], [11.596, 10.008, 9.466], [9.517, 5.239, 0.941], [0.345, 10.525, 13.12], [3.925, 10.042, 0.995], [6.28, 4.119, 12.817], [0.626, 0.936, 4.997], [4.176, 6.9, 3.238], [8.835, 1.68, 11.356], [5.225, 7.264, 6.976], [2.971, 10.344, 2.781], [8.807, 4.878, 10.521], [11.654, 3.424, 9.855], [0.531, 1.165, 1.468], [6.645, 12.488, 4.65], [11.804, 1.409, 2.048], [1.915, 6.146, 6.13], [5.553, 11.472, 6.109], [9.937, 6.745, 4.205], [6.674, 10.035, 9.787], [3.056, 4.413, 9.341], [12.794, 4.822, 0.253], [12.243, 8.917, 5.951], [8.931, 9.41, 2.652], [8.126, 8.677, 9.315], [2.751, 6.471, 9.711], [11.363, 11.677, 4.399], [5.37, 5.298, 6.351], [10.412, 1.782, 5.463], [3.255, 3.688, 3.696], [12.048, 0.061, 11.686], [5.982, 3.948, 1.599], [8.917, 11.334, 1.905], [2.673, 9.495, 7.422], [9.304, 3.45, 4.951], [8.565, 9.687, 5.913], [2.733, 13.069, 12.645], [7.314, 1.237, 7.009], [7.553, 11.898, 9.492], [4.23, 0.018, 8.716], [10.766, 7.182, 11.312], [1.667, 3.271, 10.225], [2.818, 5.363, 0.224], [1.124, 12.221, 9.102], [4.733, 13.15, 12.059], [9.477, 10.62, 12.043], [6.294, 1.177, 5.197], [10.878, 0.1, 8.533]]}}, "run_times": ["a learned potential's quench at 0.5 K/ps in LAMMPS, 4 melts to a run, 4 runs (400 atoms): 5,924 to 6,068 s each on 4 vCPUs (AMD EPYC).", "a learned potential's quench of 6 small cells in LAMMPS (79 atoms): 256 s on 4 vCPUs (AMD EPYC).", "r²SCAN-D3 relaxation, 6 runs (79 atoms): 80 to 220 s each on 16 vCPUs (AMD EPYC, Intel Xeon).", "r²SCAN-D3 single point, 6 runs (79 atoms): 7 to 14 s each on 16 vCPUs (AMD EPYC, Intel Xeon).", "HSE06 single point, 6 runs (79 atoms): 17 to 68 s each on 16 vCPUs (AMD EPYC, Intel Xeon)."]}